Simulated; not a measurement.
{"formula": "Zr2Mn", "space_group": "P-3m1", "property": "altermagnetism and spin splitting", "method": {"name": "r²SCAN", "program": "dft", "known_error": "Its classing of a given order agreed with a second analysis for all 137 antiferromagnets in our tests, so it is as sure as the calculated order and structure."}, "notes": ["These values belong to the calculated collinear order, which may well not be the real one, and another order would have others.", "The remaining notes are on the crystal's structure and ground state.", "r²SCAN can give a metal moments that are too large, or that the real one lacks, and can choose the wrong order.", "r²SCAN's large moments on Mn made several metals' volumes over 5% too large in our tests."], "caution": "The crystal's structure or ground state is in some doubt; see the notes after the results.", "values": {"is_altermagnet": false, "largest_spin_moment_within_a_sphere_μB": 3.79}, "structure": {"cell": {"a": 4.811, "c": 3.041}, "sites": [["Zr", "2d", "1/3", "2/3", 0.2773], ["Mn", "1a", 0, 0, 0]], "relaxed_in": "r²SCAN", "starting_structure": "a guess, made by putting other elements into a known structure and scaling its cell"}, "ground_state": {"method": "r²SCAN", "program": "dft", "energy_above_hull_meV_per_atom": 169, "magnetic_order": "antiferromagnetic"}, "notes_on_the_results": {"notes": ["In the calculated order, spins are opposed in all of the Mn–Mn pairs at 3.04 Å. The real crystal's pattern can be another.", "It isn't an altermagnet, since a translation takes one spin's atoms to the other's, which makes the two spins' bands the same at every k-point. None of the orders that were searched is one.", "The remaining notes are on the crystal's structure and ground state.", "Another structure of this formula, one built by analogy in space group Fd-3m, lies 115 meV per atom below the crystal.", "Against the structure on which the magnetic orders were first compared, the lowest one's relaxation strains the crystal by up to 1.2% and shifts atoms by up to 0.10 Å."]}}